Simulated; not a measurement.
{"material": "Pca2₁ HfO₂(110) on F-43m GaAs(110)", "family": "junctions of semiconductors and insulators", "design": {"substrate": "GaAs", "film": "HfO2 Pca2_1", "fit": 1}, "method": "One abrupt interface between two stoichiometric slabs in vacuum, at 0 K, with the film strained to the substrate. Indices are on the axes of each space group's standard setting. Each crystal was relaxed beforehand in r²SCAN+rVV10 in VASP. The learned potential PET-MAD ranked its faces and endings, and with D3 chose the arrangement, and but for magnetic metals and some other magnets set the film's thinning and inner displacements and each slab's far face, which DFT holds as they are. r²SCAN+rVV10 in our DFT code (PAW, 480 eV, dipole correction) relaxed up to 6 Å on each side of the interface, and the same atoms of each slab alone, for up to three pairs of endings. The values are those of the pair with the highest work of separation less the cost of its two cuts, which is the potential's less what the bare slabs gain in DFT. Band edges are those of the unstrained bulk crystals in HSE06, plus any spin–orbit shift from r²SCAN in VASP, lined up by the atoms' potentials in each slab's middle, and followed to the interface along any field there.", "check_against_measurements": {"summary": "The valence offsets were compared with published measurements on 103 pairs, whatever face was measured, and the conduction offsets on 40, many of them derived from measured gaps. They were 0.91 and 0.93 eV off (root mean square). Half of the valence offsets were within 0.38 eV, but 19 missed by over 1 eV, and the worst by 3.9 eV. Sorted afterwards, those with a face that is said to be made neutral by a partly filled plane, or with a warning of a field, did no better than predicting no change, and those with a gap of over 6 eV were about 1.2 eV off. The work and the dipole are unchecked. About a fifth of the library was added after this comparison: most of its magnets, ordered alloys and semimetals, every crystal of over 24 atoms, and those with Pr, Nd or a noble gas.", "properties": {"valence offset": {"bar": "missed, with a mean error in a change of 0.92 eV, against a bar of 0.35 and 1.76 for predicting no change", "least_change_taken_as_resolved": "0.95 eV"}, "conduction offset": {"bar": "missed, with a mean error in a change of 0.70 eV, against a bar of 0.35 and 1.42 for predicting no change", "least_change_taken_as_resolved": "0.95 eV"}}}, "known_limit": "Our DFT code often warns that a k-mesh, which is shifted off Γ, lacks the crystal's symmetry. For 107 bulk crystals with that warning, the HSE06 gaps were within 0.1 eV of VASP's. Its effect on the slabs is untested.", "warnings": ["Nothing tests how far the two crystals would react in time, or whether this interface could be grown. Other faces, endings or oxygen contents can give very different values."], "caution": "Some of these results are doubtful; see the notes after them.", "substrate": {"formula": "GaAs", "space_group": "F-43m", "lattice_lengths_A": [5.65, 5.65, 5.65], "face": "(110)", "cells_in_the_ending": 1, "outer_planes_before_relaxing": "GaAs, GaAs at 2.0 Å", "on_the_relaxed_bare_face": "each element's outermost atom lies at a depth of 0.0 Å for As and 0.7 Å for Ga", "hse06_gap_eV": 1.31, "r2scan_rvv10_gap_without_spin_orbit_coupling_eV": 1.02, "spin_orbit_coupling_included": true, "bare_ionisation_energy_eV": 5.18, "bare_electron_affinity_eV": 3.87}, "film": {"formula": "HfO2", "space_group": "Pca2_1", "lattice_lengths_A": [5.223, 5.015, 5.037], "face": "(110)", "cells_in_the_ending": 1, "outer_planes_before_relaxing": "HfO₃, Hf at 0.4 Å, O at 0.9 Å, O at 1.3 Å", "on_the_relaxed_bare_face": "each element's outermost atom lies at a depth of 0.0 Å for O and 0.8 Å for Hf", "note": "The lattice lengths are the unstrained crystal's, and the bare levels the strained film's.", "hse06_gap_eV": 6.04, "r2scan_rvv10_gap_without_spin_orbit_coupling_eV": 4.95, "spin_orbit_coupling_included": true, "bare_ionisation_energy_eV": 7.77, "bare_electron_affinity_eV": 1.73}, "fit": "2 cells of HfO₂(110) on 3 of GaAs(110), with [1-10] along [1-1-2], in 67.7 Å² and 192 atoms; the film is strained by −2.9% and −4.4% in the plane and +3.0% along its normal", "values": {"valence_offset_eV": -3.61, "conduction_offset_eV": 1.13, "work_of_separation_J_per_m2": 0.91, "shortest_distance_across_A": 1.79, "interface_dipole_eV": -1.02, "alignment": "straddling (type I), with the lower conduction edge in GaAs and the higher valence edge in GaAs"}, "standard_errors": {}, "definitions": {"valence_offset_eV": "The film's valence edge less the substrate's.", "conduction_offset_eV": "The film's conduction edge less the substrate's.", "work_of_separation_J_per_m2": "The energy to part the interface into two relaxed slabs, with the film still strained.", "shortest_distance_across_A": "The shortest distance between an atom of the substrate and one of the film.", "interface_dipole_eV": "How far joining raises the film's levels against the substrate's, from where a common vacuum level puts them."}, "search": ["the learned potential PET-MAD, with D3's dispersion, relaxed 64 placings of 2 pairs of endings, and has a work of separation of 0.90 J/m² for this one", "GaAs ends, before relaxing and in one cell of its face, in GaAs, GaAs at 2.0 Å", "HfO₂ ends, before relaxing and in one cell of its face, in HfO₃, Hf at 0.4 Å, O at 0.9 Å, O at 1.3 Å"], "other_endings": ["in the same DFT with HfO₂ ending in O, Hf₂O at 0.6 Å, O₂ at 0.9 Å, HfO₃ at 2.4 Å, which ranks 0.16 J/m² behind: valence offset −2.49 eV, conduction offset +2.24 eV, dipole −0.42 eV and work of separation 0.65 J/m², with a bare ionisation energy of 7.25 eV for HfO₂ and O–Ga nearest across (its joined cell's furthest atom, of O, moved 0.60 Å)"], "bonding": "shortest distance across 1.79 Å (O–Ga, the film's atom first); contacts within 1.17 times their covalent radii and 0.7 Å of both atoms' shortest: O–Ga 4.4 per nm² at 1.79–2.07 Å, Hf–As 4.4 per nm² at 2.72–2.88 Å", "structure": {"cell_A": [[3.995, 5.65, 0.0], [-7.99, 5.65, 0.0], [0.0, 0.0, 56.0]], "symbols": "Ga As Ga As Ga As Ga As Ga As Ga As Ga As Ga As Ga As Ga As Ga As Ga As Ga As Ga As Ga As Ga As Ga As Ga As Ga As Ga As Ga As Ga As Ga As Ga As Ga As Ga As Ga As Ga As Ga As Ga As Ga As Ga As Ga As Ga As Ga As Ga As O O O Hf Hf O O Hf Hf O O O O O O Hf Hf O O Hf Hf O O O O O O Hf Hf O O Hf Hf O O O O O O Hf Hf O O Hf Hf O O O O O O Hf Hf O O Hf Hf O O O O O O Hf Hf O O Hf Hf O O O O O O Hf Hf O O Hf Hf O O O O O O Hf Hf O O Hf Hf O O O O O O Hf Hf O O Hf Hf O O O O O O Hf Hf O O Hf Hf O O O", "substrate_atoms": 72, "positions_from_the_learned_potential_A": [[-2.0, 8.07, 7.31], [-4.0, 6.88, 6.64], [-4.0, 5.66, 8.79], [-6.0, 4.25, 8.89], [-2.0, 8.46, 10.89], [-4.0, 7.04, 10.86], [-3.99, 5.65, 12.87], [-5.99, 4.24, 12.87], [-2.0, 8.47, 14.87], [-3.99, 7.06, 14.87], [-3.99, 5.65, 16.87], [-5.99, 4.24, 16.87], [-2.0, 8.47, 18.86], [-3.99, 7.06, 18.86], [-3.99, 5.65, 20.86], [-5.99, 4.24, 20.86], [-2.0, 8.47, 22.86], [-3.99, 7.06, 22.86], [-4.0, 5.63, 24.84], [-2.0, 9.87, 24.84], [-1.99, 8.48, 26.88], [-3.99, 7.06, 26.84], [-4.06, 5.23, 28.41], [-2.08, 9.73, 28.93], [-6.0, 8.07, 7.31], [-0.01, 1.23, 6.64], [-0.0, 0.01, 8.79], [1.99, 4.25, 8.89], [-5.99, 8.46, 10.89], [-0.0, 1.39, 10.86], [-7.99, 5.65, 12.87], [2.0, 4.24, 12.87], [2.0, 2.82, 14.87], [0.0, 1.41, 14.87], [0.0, 0.0, 16.87], [2.0, 4.24, 16.87], [2.0, 2.82, 18.86], [0.0, 1.41, 18.86], [-7.99, 5.65, 20.86], [2.0, 4.24, 20.86], [2.0, 2.82, 22.86], [0.0, 1.41, 22.86], [-7.97, 5.67, 24.86], [2.03, 4.23, 24.88], [-5.93, 8.56, 26.99], [0.05, 1.53, 26.76], [-7.89, 5.73, 28.66], [2.12, 4.32, 29.0], [-2.0, 2.42, 7.31], [-0.01, 6.88, 6.64], [-0.0, 5.66, 8.79], [-2.0, 4.25, 8.89], [-2.0, 2.81, 10.89], [-0.0, 7.04, 10.86], [0.0, 5.65, 12.87], [-2.0, 4.24, 12.87], [-2.0, 2.82, 14.87], [0.0, 7.06, 14.87], [0.0, 5.65, 16.87], [-2.0, 4.24, 16.87], [-2.0, 2.82, 18.86], [0.0, 7.06, 18.86], [0.0, 5.65, 20.86], [-2.0, 4.24, 20.86], [-2.0, 2.82, 22.86], [0.0, 7.06, 22.86], [-0.01, 5.6, 24.83], [-2.02, 4.19, 24.9], [-2.07, 2.71, 26.93], [-0.06, 6.97, 26.8], [-0.06, 5.42, 28.68], [-2.06, 3.99, 29.02], [0.02, 5.72, 48.79], [-4.36, 4.51, 49.36], [-1.97, 7.27, 48.68], [-0.01, 3.56, 48.54], [2.04, 6.49, 48.46], [-2.05, 3.03, 48.36], [-2.9, 5.43, 47.22], [-0.99, 6.43, 47.12], [-2.79, 3.51, 46.61], [1.0, 6.93, 46.61], [-0.61, 4.4, 46.58], [-0.81, 8.69, 46.81], [-1.82, 2.87, 44.97], [-1.82, 6.59, 45.13], [-3.68, 4.47, 44.86], [2.28, 6.46, 44.86], [0.18, 3.69, 44.73], [0.61, 5.62, 44.19], [-0.46, 8.11, 43.73], [-2.86, 3.59, 43.14], [-0.9, 6.32, 42.99], [-0.9, 4.19, 42.86], [-1.91, 1.75, 42.81], [-2.87, 5.71, 42.78], [0.27, 5.92, 41.3], [-3.66, 3.51, 41.28], [-1.63, 7.39, 41.23], [0.35, 3.86, 41.09], [2.27, 6.6, 40.95], [-1.19, 2.85, 40.36], [-2.38, 5.4, 40.0], [-0.78, 6.53, 39.41], [-2.82, 3.61, 39.26], [1.18, 7.13, 39.13], [0.17, 4.69, 39.08], [-0.8, 8.65, 39.06], [-1.64, 3.21, 37.57], [-1.58, 6.45, 37.55], [-3.55, 4.68, 37.5], [-1.57, 1.15, 37.36], [0.35, 3.89, 37.22], [0.86, 5.8, 36.65], [-0.39, 8.43, 36.18], [-2.72, 3.88, 35.69], [-0.68, 6.56, 35.52], [-0.73, 4.36, 35.45], [-2.06, 1.98, 35.28], [-2.64, 5.96, 35.38], [0.29, 5.95, 33.66], [-3.61, 4.15, 33.82], [-1.53, 7.65, 33.83], [0.55, 3.94, 33.71], [-1.6, 1.22, 33.53], [-1.2, 3.37, 32.98], [-2.39, 5.83, 32.1], [-0.6, 6.93, 31.93], [-2.74, 3.84, 31.83], [1.42, 7.38, 31.86], [-0.45, 6.38, 30.15], [-0.7, 8.94, 31.66], [-3.98, 8.54, 48.79], [-0.37, 1.68, 49.36], [2.02, 4.44, 48.68], [-4.0, 6.39, 48.54], [-1.96, 9.32, 48.46], [-6.05, 5.85, 48.36], [1.1, 2.61, 47.22], [-4.99, 9.26, 47.12], [-6.79, 6.34, 46.61], [-2.99, 9.75, 46.61], [-4.6, 7.22, 46.58], [3.18, 5.86, 46.81], [-5.81, 5.69, 44.97], [2.17, 3.77, 45.13], [0.31, 1.65, 44.86], [-1.71, 9.28, 44.86], [-3.82, 6.51, 44.73], [-3.39, 8.45, 44.19], [3.53, 5.29, 43.73], [-6.85, 6.42, 43.14], [-4.9, 9.15, 42.99], [-4.9, 7.02, 42.86], [-5.9, 4.57, 42.81], [1.12, 2.88, 42.78], [-3.72, 8.74, 41.3], [0.33, 0.69, 41.28], [2.36, 4.56, 41.23], [-3.65, 6.68, 41.09], [-1.73, 9.43, 40.95], [-5.19, 5.67, 40.36], [1.62, 2.58, 40.0], [-4.77, 9.36, 39.41], [-6.81, 6.44, 39.26], [-2.82, 9.96, 39.13], [-3.82, 7.51, 39.08], [3.2, 5.82, 39.06], [-5.64, 6.03, 37.57], [2.41, 3.63, 37.55], [0.44, 1.85, 37.5], [-5.56, 3.97, 37.36], [-3.65, 6.72, 37.22], [-3.13, 8.61, 36.66], [3.53, 5.64, 36.04], [-6.7, 6.69, 35.66], [-4.56, 9.38, 35.44], [-4.73, 7.16, 35.43], [-6.19, 4.74, 35.23], [1.43, 3.17, 35.34], [-3.79, 8.66, 33.54], [0.44, 1.41, 33.7], [2.57, 4.84, 33.52], [-3.47, 6.63, 33.66], [-1.79, 9.68, 33.33], [-5.21, 5.98, 33.03], [1.29, 3.26, 31.98], [-4.75, 9.42, 31.62], [-6.52, 6.87, 31.68], [-3.05, 10.46, 31.88], [-4.67, 7.57, 31.11], [0.29, 1.14, 30.16]], "relaxed_positions_A": [[-2.0, 8.07, 7.31], [-4.0, 6.88, 6.64], [-4.0, 5.66, 8.79], [-6.0, 4.25, 8.89], [-2.0, 8.46, 10.89], [-4.0, 7.04, 10.86], [-3.99, 5.65, 12.87], [-5.99, 4.24, 12.87], [-2.0, 8.47, 14.87], [-3.99, 7.06, 14.87], [-3.99, 5.65, 16.87], [-5.99, 4.24, 16.87], [-2.0, 8.47, 18.86], [-3.99, 7.06, 18.86], [-3.99, 5.65, 20.86], [-5.99, 4.24, 20.86], [-2.0, 8.47, 22.86], [-3.99, 7.06, 22.86], [-3.99, 5.64, 24.85], [-2.0, 9.89, 24.86], [-1.98, 8.48, 26.86], [-3.98, 7.05, 26.87], [-4.05, 5.65, 28.88], [-2.06, 9.76, 28.92], [-6.0, 8.07, 7.31], [-0.01, 1.23, 6.64], [-0.0, 0.01, 8.79], [1.99, 4.25, 8.89], [-5.99, 8.46, 10.89], [-0.0, 1.39, 10.86], [-7.99, 5.65, 12.87], [2.0, 4.24, 12.87], [2.0, 2.82, 14.87], [0.0, 1.41, 14.87], [0.0, 0.0, 16.87], [2.0, 4.24, 16.87], [2.0, 2.82, 18.86], [0.0, 1.41, 18.86], [-7.99, 5.65, 20.86], [2.0, 4.24, 20.86], [2.0, 2.82, 22.86], [0.0, 1.41, 22.86], [-7.97, 5.7, 24.87], [2.04, 4.27, 24.85], [-5.88, 8.57, 26.89], [0.05, 1.59, 26.8], [-7.88, 5.79, 28.69], [2.14, 4.33, 28.9], [-2.0, 2.42, 7.31], [-0.01, 6.88, 6.64], [-0.0, 5.66, 8.79], [-2.0, 4.25, 8.89], [-2.0, 2.81, 10.89], [-0.0, 7.04, 10.86], [0.0, 5.65, 12.87], [-2.0, 4.24, 12.87], [-2.0, 2.82, 14.87], [0.0, 7.06, 14.87], [0.0, 5.65, 16.87], [-2.0, 4.24, 16.87], [-2.0, 2.82, 18.86], [0.0, 7.06, 18.86], [0.0, 5.65, 20.86], [-2.0, 4.24, 20.86], [-2.0, 2.82, 22.86], [0.0, 7.06, 22.86], [-0.01, 5.61, 24.8], [-2.01, 4.21, 24.89], [-2.08, 2.8, 26.93], [-0.02, 7.0, 26.77], [-0.09, 5.42, 28.62], [-2.1, 4.11, 29.03], [0.55, 5.47, 48.73], [-3.83, 4.26, 49.3], [-1.44, 7.02, 48.62], [0.53, 3.32, 48.48], [2.57, 6.24, 48.4], [-1.52, 2.78, 48.29], [-2.36, 5.19, 47.16], [-0.46, 6.19, 47.06], [-2.25, 3.27, 46.55], [1.54, 6.68, 46.55], [-0.07, 4.15, 46.52], [-0.27, 8.44, 46.74], [-1.28, 2.62, 44.9], [-1.29, 6.34, 45.07], [-3.15, 4.22, 44.8], [2.82, 6.21, 44.8], [0.72, 3.44, 44.67], [1.14, 5.38, 44.13], [0.07, 7.87, 43.66], [-2.32, 3.35, 43.07], [-0.37, 6.08, 42.93], [-0.37, 3.95, 42.79], [-1.37, 1.5, 42.74], [-2.34, 5.46, 42.72], [0.81, 5.67, 41.24], [-3.13, 3.27, 41.21], [-1.1, 7.14, 41.16], [0.88, 3.61, 41.03], [2.8, 6.36, 40.88], [-0.66, 2.6, 40.3], [-1.84, 5.16, 39.94], [-0.24, 6.29, 39.35], [-2.28, 3.37, 39.2], [1.71, 6.89, 39.07], [0.71, 4.44, 39.02], [-0.26, 8.4, 39.0], [-1.11, 2.96, 37.51], [-1.05, 6.21, 37.49], [-3.02, 4.43, 37.44], [-1.03, 0.9, 37.3], [0.89, 3.65, 37.16], [1.43, 5.55, 36.56], [0.2, 8.14, 36.17], [-2.18, 3.62, 35.61], [-0.14, 6.3, 35.41], [-0.18, 4.11, 35.37], [-1.43, 1.73, 35.17], [-2.1, 5.71, 35.34], [0.79, 5.68, 33.53], [-3.08, 3.91, 33.79], [-1.0, 7.44, 33.81], [1.18, 3.67, 33.6], [-1.05, 0.98, 33.4], [-0.56, 3.19, 32.75], [-1.92, 5.66, 32.07], [-0.14, 6.77, 31.88], [-2.27, 3.66, 31.81], [1.85, 7.22, 31.82], [-0.2, 6.51, 30.04], [-0.27, 8.78, 31.64], [-3.44, 8.29, 48.73], [0.17, 1.44, 49.3], [2.56, 4.2, 48.62], [-3.47, 6.14, 48.48], [-1.42, 9.07, 48.4], [-5.51, 5.61, 48.29], [1.63, 2.36, 47.16], [-4.45, 9.01, 47.06], [-6.25, 6.09, 46.55], [-2.45, 9.51, 46.55], [-4.06, 6.98, 46.52], [3.72, 5.62, 46.74], [-5.27, 5.45, 44.9], [2.71, 3.52, 45.07], [0.85, 1.4, 44.8], [-1.17, 9.04, 44.8], [-3.28, 6.27, 44.67], [-2.85, 8.2, 44.13], [4.07, 5.04, 43.66], [-6.32, 6.17, 43.07], [-4.36, 8.9, 42.93], [-4.36, 6.77, 42.79], [-5.37, 4.33, 42.74], [1.66, 2.64, 42.72], [-3.18, 8.5, 41.24], [0.87, 0.44, 41.21], [2.9, 4.32, 41.16], [-3.11, 6.43, 41.03], [-1.19, 9.18, 40.88], [-4.65, 5.43, 40.3], [2.15, 2.33, 39.94], [-4.24, 9.11, 39.35], [-6.28, 6.19, 39.2], [-2.28, 9.71, 39.07], [-3.29, 7.26, 39.02], [3.74, 5.58, 39.0], [-5.1, 5.79, 37.51], [2.95, 3.38, 37.49], [0.98, 1.61, 37.44], [-5.03, 3.72, 37.3], [-3.11, 6.47, 37.16], [-2.57, 8.36, 36.58], [4.18, 5.33, 36.17], [-6.18, 6.43, 35.61], [-4.09, 9.13, 35.4], [-4.21, 6.9, 35.4], [-5.56, 4.53, 35.16], [1.91, 2.87, 35.3], [-3.25, 8.4, 33.58], [0.99, 1.19, 33.59], [3.05, 4.69, 33.88], [-2.98, 6.41, 33.66], [-1.38, 9.45, 33.25], [-4.67, 5.73, 32.8], [2.26, 2.97, 31.97], [-4.12, 9.03, 30.78], [-6.1, 6.58, 31.55], [-2.79, 10.19, 31.85], [-4.37, 7.07, 30.36], [0.41, 1.03, 30.33]], "largest_force_eV_per_A": 0.036}, "notes_on_the_results": {"warnings": ["In the slab of HfO₂, the elements' potentials have shifted from the bulk's by amounts that differ by 0.38 eV, and their mean places its edges.", "The joined cell has rearranged, moving an atom of O in HfO₂ by 2.6 Å, and another search could end elsewhere.", "The crystals have begun to react or mix, and the values include that. These atoms have lost at least half of their shortest bonds to their own crystal, and are bonded to the other: 2 O of HfO₂ (from Hf to Ga) and 1 Hf of HfO₂ (from O to As).", "Alone, the slab of HfO₂ has rearranged, moving an atom of O by 1.5 Å. Its bare levels are that slab's, and the work is measured against it."]}, "run_times": ["structure search with the learned potential PET-MAD and D3 (192 atoms): 529 s on 16 vCPUs (AMD EPYC).", "r²SCAN+rVV10 potentials and edges of a bulk crystal in our DFT code, 2 runs (2 to 12 atoms): 9 to 10 s each on 16 vCPUs (Intel Xeon).", "HSE06 band edges of a bulk crystal in our DFT code, 2 runs (2 to 12 atoms): 11 s each on 16 vCPUs (AMD EPYC, Intel Xeon).", "r²SCAN+rVV10 relaxation of a slab in our DFT code, 6 runs (72 to 192 atoms): 80 to 1,883 s each on 16 vCPUs (AMD EPYC, Intel Xeon).", "r²SCAN+rVV10 single point of a slab in our DFT code, 5 runs (72 to 192 atoms): 82 to 417 s each on 16 vCPUs (AMD EPYC)."]}